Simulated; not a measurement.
{"formula": "Y2PtSi3", "space_group": "P6/mmm", "property": "plasma frequency and Fermi velocity", "method": {"name": "r²SCAN", "program": "The DFT code and BoltzTraP2 26.3.1", "known_error": "In our tests on 28 metals, its plasma frequencies missed the measured ones by 13% in the median and were mostly too high, most of all in the magnets Fe and FeSn, at 1.7 and 2.6 times the measured."}, "notes": ["BoltzTraP2 interpolated the bands from 228 irreducible k-points. The sums over the Fermi surface are at 300 K, without spin–orbit coupling. The plasma frequency is Drude's, unscreened. All electrons are taken to have one mean free path λ, which isn't calculated. Correlations that make electrons heavier are left out."], "caution": "The crystal's structure or ground state is in some doubt; see the notes after the results.", "structure": {"cell": {"a": 8.098, "c": 4.12}, "sites": [["Y", "1a", 0, 0, 0], ["Y", "3f", 0.5, 0, 0], ["Pt", "2d", "1/3", "2/3", 0.5], ["Si", "6m", 0.166, 0.332, 0.5]], "relaxed_in": "r²SCAN", "starting_structure": "a guess, made by putting other elements into another crystal's structure, and relaxing or resizing it with learned potentials"}, "values": {"plasma_frequency_eV": 3.4, "rms_fermi_velocity_1e5_m_per_s": 4.91, "resistivity_times_mean_free_path_1e-16_ohm_m2": 21.8, "lowest_plasma_frequency_eV": 3.27, "highest_plasma_frequency_eV": 3.65, "resistivity_times_mean_free_path_along_best_axis_1e-16_ohm_m2": 18.8, "resistivity_times_mean_free_path_along_worst_axis_1e-16_ohm_m2": 23.7}, "ground_state": {"method": "r²SCAN", "program": "dft", "energy_above_hull_meV_per_atom": 0, "magnetic_order": "none"}, "notes_on_the_results": {"notes": ["The plasma frequency is 3.27 eV in the ab plane and 3.65 along c, with a root mean square of 3.40. On their own k-mesh, these sums have 0.36 states per eV and atom at the Fermi level.", "The resistivity times λ is 23.7 × 10⁻¹⁶ Ω m² in the ab plane and 18.8 along c, with a harmonic mean of 21.8.", "The remaining notes are on the crystal's structure and ground state.", "Learned potentials relaxed some other structures of this formula and put them higher, and DFT didn't calculate them, so one may still be lower."]}, "run_times": {"this_property": ["r²SCAN single point with band energies (12 atoms, 250 k-points, bands at 42 k-points): 13 s on 4 vCPUs (AMD EPYC).", "r²SCAN single point with band energies, 4 runs (12 atoms, 250 k-points): from 7 s (bands at 90 k-points) to 17 s (bands at 320 k-points) on 16 vCPUs (AMD EPYC), summing to 45 s.", "BoltzTraP2, band interpolation and Boltzmann transport, 3 runs (12 atoms, 5 bands): from 3 s (42 irreducible k-points) to 4 s (228 irreducible k-points) on 4 vCPUs (AMD EPYC), summing to 11 s.", "Together these used 14 vCPU-minutes."]}}